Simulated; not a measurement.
{"property": "nucleation of a metal on a surface: a small cluster, flat against heaped", "metal": "Mg", "atoms": 5, "substrate": "bare Si(100), with buckled dimers (p(2×2))", "series": ["Mg clusters on bare Si(100), with buckled dimers (p(2×2)), by the number of atoms", "Clusters of 5 atoms on bare Si(100), with buckled dimers (p(2×2)), by the metal", "Clusters of 5 Mg atoms, by the substrate"], "slab": "The slab was cut from the bulk crystal, with 7 atomic layers and an H-capped back. The lowest 2 layers and their H are held. Its cell has 72 atoms. The p(2×2) buckling stands in for the real face's closely related c(4×2).", "method": "Plane-wave PAW DFT, with a dipole correction, a 2×2 k-mesh shifted off Γ and 0.03 eV of Gaussian smearing, from which the energies are extrapolated to none. r²SCAN+rVV10 (cutoff 510 eV) chose the structures. PBEsol (510 eV) and rev-vdW-DF2 (510 eV) relaxed those again wherever they give a value, with no wider search. All are on r²SCAN+rVV10's lattice. In the DFT code each final energy had a search for lower electronic states with collinear spins, which doesn't try every magnetic order. There is no spin–orbit, zero-point or thermal term, and no vibrations were calculated. The free atom is in each method's lowest state, which needn't be the real atom's.", "search": "The learned potentials PET-MAD-S v1.6.0 and PET-OMat-S v1.0.0 (with D3) and a third one relaxed 570 random, grown and altered starts, some of them as deep as the lone adatom, and any that split or came within 4.3 Å of its periodic image was dropped. r²SCAN+rVV10 at 450 eV on a 1×1 k-mesh shifted off Γ began to relax 25 of their low structures, and went on with 4, of which 2 had the full settings. A potential also chose some of the relaxations' steps, but every structure here ends on DFT's own forces (at most 0.06 eV/Å, or 0.08 in the other relaxed methods). PBEsol's values for the lone adatom are from another structure, which another search had chosen, and which is 0.13 eV lower in that method. rev-vdW-DF2's values for the lone adatom are from another structure, which another search had chosen, and which is 0.11 eV lower in that method. The lone adatom was relaxed from a structure that another search had found.", "definitions": "A cluster is heaped if an atom sits on top of others, or stands over 1.2 Å above one and clearly further from the slab, so an upright one counts. Any other is called flat, and can be tilted, puckered or even three-dimensional. Either may be a saddle. One under which a bond of the slab has parted counts apart, as reacted. Reactions, alloying and defects weren't searched for. But for their difference, the energies are of the lower of flat and heaped, and a positive binding is a gain.", "known_errors": "This method missed our own marks against measurements. In r²SCAN+rVV10, dimers' binding on metals had a median error of 47% (0.09 eV; always guessing the measured median gives 34%), too strong in 6 of 14, with the right sign in 10 of 11 changes over 0.1 eV. Lone atoms' binding, nearly all on metals, had a median error of 26% (0.53 eV; always guessing the measured median gives 15%), too strong in 21 of 26, with the right sign in 48 of 62 changes over 0.1 eV. Whether the flat cluster of six is the lower gave the observed wetting in 50 of 59 pairs, and wrongly said 'wets' in 9 and 'does not wet' in 0, while guessing that metals alone are wetted gets 50. No nitride, silica or passivated face was among these. A search of twice the effort from another seed, on 25 random pairs of this sort, ended over 0.1 eV lower for 8 of 129 structures and as much higher for 1 (by at most 1.2 eV, or 11% of that one's binding against free atoms). It found 6 forms that the first hadn't, and missed 3. With a denser mesh (and a metal one layer thicker) or a wider sheet, the binding per atom of 12 clusters of four against free atoms moved by at most 0.09 eV (2%). Heaped less flat moved by at most 0.11 eV (10% of its mean size), but for one case whose new search missed the lowest heap, by 2.0 eV.", "doubts": ["Some of these results are doubtful; see the notes after them."], "energies_eV": {"heaped less flat, for the whole cluster (positive if flat is lower)": {"r²SCAN+rVV10": 0.98}, "binding per atom, against lone adatoms": {"r²SCAN+rVV10": -0.07, "PBEsol": 0.11, "rev-vdW-DF2": 0.02}, "binding of the last atom, against a lone adatom": {"r²SCAN+rVV10": -0.14, "PBEsol": 0.01, "rev-vdW-DF2": -0.07}, "energy per atom over the bulk metal": {"r²SCAN+rVV10": -0.33, "PBEsol": -0.25, "rev-vdW-DF2": -0.34}, "binding per atom, against free atoms": {"r²SCAN+rVV10": 2.15, "PBEsol": 1.97, "rev-vdW-DF2": 1.72}, "binding against two clusters, of 3 and 2 atoms": {"r²SCAN+rVV10": 0.26, "PBEsol": 0.57, "rev-vdW-DF2": 0.63}}, "agreement_on_the_sign": {"binding per atom, against lone adatoms": "the methods disagree"}, "changes_of_form": ["In PBEsol the heaped cluster became flat.", "In rev-vdW-DF2 the heaped cluster became flat."], "structures_in_r²SCAN+rVV10": {"surface_cell_ang": [[10.87, 0.0], [0.0, 10.87]], "flat": {"shape": "planar", "raised_atoms": 0, "distances_between_neighbours_ang": [3.03, 3.03, 3.06, 3.14, 3.8], "each_atom's_nearest_in_the_slab_ang": ["Si 2.62, Si 2.90", "Si 2.61, Si 2.61", "Si 2.66, Si 2.66, Si 2.95", "Si 2.62, Si 2.90", "Si 2.64, Si 2.64, Si 2.96"], "heights_over_the_clean_slab's_highest_atom_but_H_ang": [0.69, 1.44, 1.32, 0.69, 1.38], "largest_move_of_a_slab_atom_but_H_ang": 0.67, "atoms'_Hirshfeld_moments_muB": [-0.1, -0.1, 0.2, -0.1, 0.2], "moment_of_the_cell_muB": 0.0, "highest_filled_and_lowest_empty_level_on_the_mesh_from_the_vacuum_eV": [-3.69, -3.26], "binding_within_the_cluster_lifted_off_and_frozen_eV": 0.92, "binding_of_that_frozen_cluster_to_the_slab_eV": 9.83, "distance_to_its_periodic_image_ang": 6.3, "atoms_from_its_middle_ang": ["Mg 1.45 -3.67 -0.41", "Mg 0.80 -0.80 0.34", "Mg -1.88 1.88 0.21", "Mg 3.67 -1.45 -0.41", "Mg -4.04 4.04 0.28"], "nearest_slab_atoms_ang": ["Si 2.01 0.70 -1.42", "Si -0.71 -2.00 -1.42", "Si 2.94 -5.62 -1.32", "Si 5.62 -2.94 -1.32", "Si -3.53 6.17 -1.19", "Si -6.17 3.53 -1.19", "Si -2.41 -0.25 -1.29", "Si 0.25 2.41 -1.29", "Si -1.47 1.47 -2.68", "Si -4.45 4.45 -2.62", "Si 1.08 -1.08 -2.71", "Si 3.95 -3.95 -2.68"]}, "heaped": {"shape": "three-dimensional", "raised_atoms": 1, "distances_between_neighbours_ang": [2.89, 2.92, 2.95, 3.0, 3.14, 3.37, 3.43, 3.55], "each_atom's_nearest_in_the_slab_ang": ["Si 2.71, Si 2.79", "Si 2.67, Si 2.70, Si 2.98", "Si 2.70, Si 2.75, Si 2.84, Si 2.87, Si 2.93, Si 2.95", "Si 2.57, Si 2.90", "Si 2.89"], "heights_over_the_clean_slab's_highest_atom_but_H_ang": [0.96, 1.4, -0.66, 1.39, 2.04], "largest_move_of_a_slab_atom_but_H_ang": 0.8, "atoms'_Hirshfeld_moments_muB": [0.0, 0.0, -0.1, -0.1, -0.3], "moment_of_the_cell_muB": 0.0, "highest_filled_and_lowest_empty_level_on_the_mesh_from_the_vacuum_eV": [-3.92, -3.71], "binding_within_the_cluster_lifted_off_and_frozen_eV": 1.83, "binding_of_that_frozen_cluster_to_the_slab_eV": 7.94, "distance_to_its_periodic_image_ang": 6.6, "atoms_from_its_middle_ang": ["Mg -2.41 -2.16 -0.06", "Mg 0.09 2.43 0.37", "Mg -0.17 0.07 -1.69", "Mg 2.45 0.59 0.36", "Mg 0.05 -0.94 1.01"], "nearest_slab_atoms_ang": ["Si 4.55 0.79 -1.11", "Si 0.60 4.64 -1.05", "Si -2.05 1.96 -1.21", "Si -4.59 -0.97 -1.13", "Si 1.77 -1.80 -1.14", "Si -1.11 -4.40 -1.08", "Si -1.50 -1.32 -3.77", "Si 1.25 1.44 -3.77", "Si -2.98 0.12 -2.50", "Si -0.05 -2.77 -2.47", "Si 2.75 -0.04 -2.53", "Si -0.23 2.94 -2.55"]}}, "lone_adatom": {"binding_against_the_free_atom_eV": {"r²SCAN+rVV10": 2.23, "PBEsol": 1.86, "rev-vdW-DF2": 1.69}, "in_r²SCAN+rVV10": {"each_atom's_nearest_in_the_slab_ang": ["Si 2.62, Si 2.63"], "heights_over_the_clean_slab's_highest_atom_but_H_ang": [0.76], "largest_move_of_a_slab_atom_but_H_ang": 0.84, "bader_charge_e": 1.39, "atoms'_Hirshfeld_moments_muB": [0.0], "moment_of_the_cell_muB": 0.0, "highest_filled_and_lowest_empty_level_on_the_mesh_from_the_vacuum_eV": [-4.66, -3.88]}}, "free_atom's_unpaired_electrons": {"r²SCAN+rVV10": 0.0, "PBEsol": 0.0, "rev-vdW-DF2": 0.0, "HSE06+D3(BJ)": 0.0}, "bulk_metal_cohesive_energy_eV": {"r²SCAN+rVV10": 1.82, "PBEsol": 1.72, "rev-vdW-DF2": 1.37}, "clean_slab_in_r²SCAN+rVV10": {"band_edges_from_the_vacuum_on_a_2x2_mesh_through_Gamma_eV": [-5.36, -4.98]}, "other_runs": "Those of the lone adatom, the clean slab and the other references are in this pair's record of two atoms, and each smaller cluster's in its own.", "notes_on_the_results": {"doubts": ["Under the lone adatom, a slab atom over 4.5 Å away moved by 0.8 Å, so its energy may include a change of the surface itself.", "Under the heaped cluster of 4, a slab atom over 4.5 Å away moved by 0.9 Å, so its energy may include a change of the surface itself.", "An atom of the heaped cluster of 4 lies 0.7 Å below the slab's highest atom but H, and so in the surface or a hollow of it.", "An atom of the heaped cluster lies 0.7 Å below the slab's highest atom but H, and so in the surface or a hollow of it.", "The program questioned the state or energy of the lone adatom in HSE06+D3(BJ) (dispersion_reference_change), the flat cluster of 4 in HSE06+D3(BJ) (dispersion_reference_change) and the clean slab in HSE06+D3(BJ) (dispersion_reference_change)."]}, "run_times": ["relaxations with a learned potential, and not DFT, 5 runs (77 atoms): 1 to 18 s each on one shared H100.", "search for a cluster's structures on the learned potential PET-MAD-S v1.6.0 (77 atoms): 631 s on 8 vCPUs (AMD EPYC).", "search for a cluster's structures on the learned potential PET-OMat-S v1.0.0 (77 atoms): 400 s on 8 vCPUs (AMD EPYC).", "r²SCAN+rVV10 points of a first look at a cluster, in the DFT code, 9 runs (77 atoms): 10 to 15 s each on one H100.", "r²SCAN+rVV10 points of a first look at a cluster (first steps chosen on PET-MAD-S v1.6.0, corrected to them), in the DFT code, 7 runs (77 atoms): 18 to 31 s each on one H100.", "r²SCAN+rVV10 points of a first look at a cluster (first steps chosen on PET-OMat-S v1.0.0, corrected to them), in the DFT code, 9 runs (77 atoms): 16 to 26 s each on one H100.", "r²SCAN+rVV10 points that relax a cluster (first steps chosen on PET-MAD-S v1.6.0, corrected to them), in the DFT code (77 atoms): 20 s on one H100.", "r²SCAN+rVV10 points that relax a cluster (first steps chosen on PET-OMat-S v1.0.0, corrected to them), in the DFT code, 3 runs (77 atoms): 18 to 28 s each on one H100.", "r²SCAN+rVV10 points that relax a cluster, with the search for lower states (first steps chosen on PET-MAD-S v1.6.0, corrected to them), in the DFT code (77 atoms): 27 s on one H100.", "r²SCAN+rVV10 points that relax a cluster, with the search for lower states (first steps chosen on PET-OMat-S v1.0.0, corrected to them), in the DFT code (77 atoms): 39 s on one H100.", "search for a cluster's structures at the lone adatom's depth, on the learned potential PET-MAD-S v1.6.0 (77 atoms): 146 s on 16 vCPUs (AMD EPYC).", "search for a cluster's structures at the lone adatom's depth, on the learned potential PET-OMat-S v1.0.0 (77 atoms): 131 s on 16 vCPUs (AMD EPYC).", "PBEsol points that relax a cluster, with the search for lower states (first steps chosen on PET-MAD-S v1.6.0, corrected to them), in the DFT code (77 atoms): 25 s on one H100.", "rev-vdW-DF2 points that relax a cluster, with the search for lower states (first steps chosen on PET-MAD-S v1.6.0, corrected to them), in the DFT code (77 atoms): 26 s on one H100.", "r²SCAN+rVV10 single points of a cluster lifted off its slab, with the search for lower states, in the DFT code, 2 runs (5 atoms): 13 to 14 s each on one H100.", "PBEsol points that relax a cluster, with the search for lower states (first steps chosen on PET-OMat-S v1.0.0, corrected to them), in the DFT code (77 atoms): 35 s on one H100.", "rev-vdW-DF2 points that relax a cluster, with the search for lower states (first steps chosen on PET-OMat-S v1.0.0, corrected to them), in the DFT code (77 atoms): 47 s on one H100."]}